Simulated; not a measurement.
{"formula": "Ba3Sc2(PO4)4", "space_group": "P2_1/c", "property": "elastic stiffness", "method": {"name": "r²SCAN, from the stresses under strains of about 1% with the atoms relaxed, at 0 K", "program": "dft", "known_error": "In our tests of r²SCAN on semiconductors and insulators without moments, the bulk modulus was typically 6% from the measured one (167 crystals), and the shear modulus 4%, mostly too high (57)."}, "notes": ["The constants are the independent ones, in Voigt's notation, with x along a and y in the plane of a and b.", "The first three moduli are a polycrystal's, as Hill's means of Reuss's and Voigt's bounds, and they give the sound speeds and the Debye temperature. The hydrostatic bulk modulus is a single crystal's, in the limit of zero pressure. The minimum conductivity is Cahill's estimate of what vibrations alone would carry in the same solid fully disordered, at high temperature, and isn't the crystal's.", "An elastically stable crystal can still have unstable vibrations.", "The remaining notes are on the crystal's structure and ground state.", "The gap in r²SCAN is typically 20 to 30% too narrow, by our tests."], "structure": {"cell": {"a": 8.897, "b": 9.665, "c": 9.151, "beta": 115.1}, "sites": [["Ba", "2a", 0, 0, 0], ["Ba", "4e", 0.2701, 0.1701, 0.451], ["Sc", "4e", 0.2567, 0.6251, 0.2613], ["P", "4e", 0.0345, 0.6392, 0.8563], ["P", "4e", 0.4133, 0.5861, 0.6846], ["O", "4e", 0.0459, 0.0006, 0.7254], ["O", "4e", 0.0852, 0.7123, 0.7334], ["O", "4e", 0.0911, 0.2314, 0.6175], ["O", "4e", 0.1857, 0.6016, 0.0125], ["O", "4e", 0.3081, 0.6131, 0.5038], ["O", "4e", 0.329, 0.0275, 0.2386], ["O", "4e", 0.4074, 0.0465, 0.7835], ["O", "4e", 0.4295, 0.721, 0.7831]], "relaxed_in": "r²SCAN", "starting_structure": "a guess, made by putting other elements into another crystal's structure, and relaxing or resizing it with learned potentials"}, "values": {"bulk_modulus_GPa": 57.2, "shear_modulus_GPa": 39.4, "young_modulus_GPa": 96.2, "poisson_ratio": 0.22, "elastically_stable": true, "elastic_constants_GPa": {"C11": 69.4, "C12": 35.9, "C13": 41.9, "C22": 89.5, "C23": 26.3, "C33": 181, "C44": 29.7, "C55": 44.7, "C66": 64.8, "C15": 2.5, "C25": 8.9, "C35": -0.3, "C46": -0.1}, "density_g_per_cm3": 4.11, "hydrostatic_bulk_modulus_GPa": 53.4, "bulk_modulus_bounds_GPa": [53.4, 60.9], "shear_modulus_bounds_GPa": [35.3, 43.6], "universal_anisotropy_index": 1.3, "bulk_over_shear_modulus": 1.45, "young_moduli_along_x_y_z_GPa": [49.3, 69.5, 156], "linear_compressibilities_along_x_y_z_per_TPa": [9.53, 6.86, 2.31], "longitudinal_sound_speed_km_per_s": 5.17, "transverse_sound_speed_km_per_s": 3.1, "mean_sound_speed_km_per_s": 3.43, "debye_temperature_K": 421, "minimum_lattice_thermal_conductivity_W_per_m_K": 1.1}, "ground_state": {"method": "r²SCAN", "program": "dft", "energy_above_hull_meV_per_atom": 0, "magnetic_order": "none"}, "run_times": {"this_property": ["r²SCAN relaxation in a fixed cell for the elastic constants, 9 runs (50 atoms, 36 k-points): from 30 s (3 steps) to 98 s (6 steps) on 16 vCPUs, summing to 11 min."]}}